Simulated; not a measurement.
{"subject": "Segregation of Ge to the Σ13 (320)[001] symmetric tilt boundary of Cu (fcc)", "series": ["Guests at the Σ13 (320)[001] symmetric tilt boundary of Cu (fcc), in which the guest changes", "Ge at the grain boundaries of Cu (fcc), in which the boundary changes", "Ge at the Σ13 (320)[001] symmetric tilt boundary of fcc metals, in which the host changes"], "method": "Plane-wave PAW r²SCAN, at a cutoff of 450 eV, with no spin–orbit coupling, zero-point energy or entropy. The periodic cell has 150 sites and one guest for every 0.69 nm² of the boundary, 8.4 Å from its images. Its size is fixed, and its second boundary, whose atoms are held, is 12.6 Å away. The learned potential PET-MAD proposed forms at the boundary from 23 starts. r²SCAN relaxed 6 of those forms, mostly the likeliest to be lowest. The perfect crystal, in a cell of 108 sites, was searched likewise. The starts had the guest both on sites and in holes, and an atom that it replaces goes to the perfect crystal. A guest beside a vacancy wasn't tried, and a large one may lie lower there. Relaxations ran to 0.015 eV/Å, looser than the program's default, on 6 k-points with a Gaussian smearing of 0.25 eV. Each energy is a single point on 35 k-points, at a smearing of 0.15 eV, with a search for lower electronic states, extrapolated to no smearing. In those the program solves a few k-points and interpolates to the rest, which isn't its default, and the search's trials take a coarser mesh. The other cells' meshes are about as dense. The other methods are such single points on r²SCAN's lowest structures, scaled to their own volume of Cu: PBEsol (360 eV, lengths × 0.9964) and RPBE (360 eV, lengths × 1.0269). Neighbours are an element's atoms up to 1.25 times as far as its nearest. A segregation energy is a form's energy less that of the guest's lowest form in the perfect crystal, so a negative one means that the boundary binds it. Whether the guest would dissolve or precipitate isn't tested.", "known_errors": "In our tests on 14 cases in metals, twice the area moved the lowest segregation energy by 0.04 eV on average (6% of the mean size, and at most 0.20 eV), and the change in the work of separation by 0.05 eV on average (5% of the mean size, and at most 0.39 eV). Harder searches on other potentials found a form over 0.05 eV lower, in the bulk or at the boundary, in none of 40 random cases, and on the faces in 1 of 40.", "lab_check": "This sort missed its lab check, of segregation energies in metals. Differences between guests' enthalpies in one metal were off by 0.43 eV, or 139% of their measured size. The median of three of our higher-energy boundaries stood for a polycrystal. Ours is the lowest site's energy at 0 K, while a measurement is made hot, and averages over many sites.", "clean_boundary": {"method": "r²SCAN", "crystal": "fcc", "sigma": 13, "disorientation_deg": 22.62, "energy_J_m2": 0.842, "excess_volume_A": 0.23, "work_of_separation_J_m2": 3.01, "roomiest_hole_radius_A": 1.97, "roomiest_hole_radius_in_the_bulk_A": 1.79, "repeat_in_coincidence_cells": 1, "found_by": "A search of 3,648 trials on interatomic potentials, ranked by the learned PET-MAD, varied the grains' slide, the boundary's number of atoms and its repeat, at the crystal's composition. r²SCAN relaxed the lowest candidates, and this is the lowest of those that ended soundly, or the simplest that ties with it. Another form lies within 3% of its energy."}, "in_the_perfect_crystal": [{"form": "in place of Cu", "r²SCAN": {"site_without_the_guest": {"neighbours": "12 Cu at a mean 2.53 Å", "Voronoi_volume_A3": 11.4}, "guest_to_neighbours_A": {"Cu": [2.55, 2.55, 2.55, 2.55, 2.55, 2.55, 2.55, 2.55, 2.55, 2.55, 2.55, 2.55]}, "guest_Voronoi_volume_A3": 11.8, "largest_move_of_the_host_A": 0.03, "guest_Bader_charge_e": -0.03}}], "at_the_boundary": [{"form": "in place of Cu, 1.1 Å from the plane (the tightest site)", "such_places_per_nm2": 8.68, "r²SCAN": {"site_without_the_guest": {"neighbours": "10 Cu at a mean 2.46 Å", "Voronoi_volume_A3": 11.3}, "guest_to_neighbours_A": {"Cu": [2.28, 2.39, 2.43, 2.43, 2.47, 2.47, 2.54, 2.54, 2.57, 2.68]}, "guest_Voronoi_volume_A3": 11.7, "largest_move_of_the_host_A": 0.05, "guest_Bader_charge_e": -0.03, "segregation_energy_eV": -0.26}}, {"form": "in place of Cu, on the plane (the roomiest site)", "such_places_per_nm2": 4.34, "r²SCAN": {"site_without_the_guest": {"neighbours": "13 Cu at a mean 2.68 Å", "Voronoi_volume_A3": 13.4}, "guest_to_neighbours_A": {"Cu": [2.66, 2.67, 2.67, 2.67, 2.69, 2.69, 2.69, 2.69, 2.69, 2.69, 2.72, 2.82, 2.82]}, "guest_Voronoi_volume_A3": 13.9, "largest_move_of_the_host_A": 0.05, "guest_Bader_charge_e": -0.04, "segregation_energy_eV": -0.2}}, {"form": "in place of Cu, 1.7 Å from the plane", "such_places_per_nm2": 8.68, "r²SCAN": {"site_without_the_guest": {"neighbours": "11 Cu at a mean 2.56 Å", "Voronoi_volume_A3": 12.5}, "guest_to_neighbours_A": {"Cu": [2.4, 2.4, 2.45, 2.52, 2.52, 2.65, 2.65, 2.67, 2.69, 2.76, 2.76]}, "guest_Voronoi_volume_A3": 12.9, "largest_move_of_the_host_A": 0.06, "guest_Bader_charge_e": -0.01, "segregation_energy_eV": -0.18}}, {"form": "in place of Cu, 1.3 Å from the plane", "such_places_per_nm2": 8.68, "r²SCAN": {"site_without_the_guest": {"neighbours": "12 Cu at a mean 2.56 Å", "Voronoi_volume_A3": 11.8}, "guest_to_neighbours_A": {"Cu": [2.46, 2.51, 2.51, 2.53, 2.53, 2.55, 2.57, 2.65, 2.67, 2.67, 2.69, 2.69]}, "guest_Voronoi_volume_A3": 12.2, "largest_move_of_the_host_A": 0.08, "guest_Bader_charge_e": -0.06, "segregation_energy_eV": -0.12}}, {"form": "in place of Cu, on the plane", "such_places_per_nm2": 4.34, "r²SCAN": {"site_without_the_guest": {"neighbours": "11 Cu at a mean 2.51 Å", "Voronoi_volume_A3": 11.8}, "guest_to_neighbours_A": {"Cu": [2.5, 2.5, 2.51, 2.51, 2.51, 2.51, 2.53, 2.53, 2.53, 2.53, 2.68]}, "guest_Voronoi_volume_A3": 12.1, "largest_move_of_the_host_A": 0.06, "guest_Bader_charge_e": -0.02, "segregation_energy_eV": -0.08}}, {"form": "in place of Cu, 2.7 Å from the plane", "such_places_per_nm2": 8.68, "r²SCAN": {"site_without_the_guest": {"neighbours": "12 Cu at a mean 2.55 Å", "Voronoi_volume_A3": 11.8}, "guest_to_neighbours_A": {"Cu": [2.49, 2.49, 2.51, 2.52, 2.53, 2.56, 2.6, 2.6, 2.61, 2.61, 2.65, 2.8]}, "guest_Voronoi_volume_A3": 12.1, "largest_move_of_the_host_A": 0.08, "guest_Bader_charge_e": -0.04, "segregation_energy_eV": -0.03}}], "lowest_form": {"segregation_energy_eV": {"r²SCAN": -0.26, "PBEsol": -0.25, "RPBE": -0.22}, "agreement": "The methods agree on the sign. In r²SCAN, PBEsol and RPBE the boundary binds the guest. They span 0.04 eV, or 15% of the largest."}, "cohesion": {"method": "The cell is parted at the weakest cut that was found for the clean boundary (others may be as weak) by 13 Å of vacuum, with a dipole correction, and relaxed. The change in the work of separation is the guest's energy on the faces less that in its lowest form at the boundary (Rice and Wang's measure), so a positive one strengthens it and a negative one embrittles it. This is ideal brittle parting, with no plasticity, and it matters only as far as the guest gathers there. r²SCAN relaxed 3 of the potential's forms on the faces.", "lab_check": "This sort passed its lab check, of the sign of a guest's effect on cohesion in metals. Most of those measurements are loose, and the size of the change is unchecked.", "with_the_guest_in_its_lowest_form_on_or_just_under_either_face": {"form": "added, 0.5 Å beyond the outermost plane of a face", "r²SCAN": {"guest_to_neighbours_A": {"Cu": [2.46, 2.46, 2.47, 2.49, 2.49, 2.5]}, "largest_move_of_the_host_A": 0.14, "guest_Bader_charge_e": -0.05, "change_in_work_function_eV": 0.15, "segregation_energy_eV": -0.98}, "change_in_work_of_separation_eV_per_guest": {"r²SCAN": -0.72, "PBEsol": -0.66, "RPBE": -0.54}, "at_this_coverage": {"r²SCAN": {"J_m2": -0.17, "percent_of_the_clean_work": -5.5}}, "agreement": "The methods agree on the sign. In r²SCAN, PBEsol and RPBE it lowers the work of separation of the boundary. They span 0.18 eV, or 25% of the largest."}, "with_the_guest_left_where_that_cut_finds_it": {"form": "in place of Cu, in the outermost plane of a face", "r²SCAN": {"site_without_the_guest": {"neighbours": "6 Cu at a mean 2.46 Å"}, "guest_to_neighbours_A": {"Cu": [2.48, 2.48, 2.48, 2.48, 2.49, 2.54]}, "largest_move_of_the_host_A": 0.05, "guest_Bader_charge_e": -0.02, "change_in_work_function_eV": 0.06, "segregation_energy_eV": -0.88}, "change_in_work_of_separation_eV_per_guest": {"r²SCAN": -0.62, "PBEsol": -0.58, "RPBE": -0.46}, "at_this_coverage": {"r²SCAN": {"J_m2": -0.14, "percent_of_the_clean_work": -4.8}}, "agreement": "The methods agree on the sign. In r²SCAN, PBEsol and RPBE it lowers the work of this parting, which isn't the easiest. They span 0.16 eV, or 26% of the largest."}}, "structure": {"about": "The lowest form at the boundary, relaxed in r²SCAN, in Å, from the guest outwards. The boundary is normal to z.", "cell": [[5.363, 6.446, 0.0], [-5.363, 6.446, 0.0], [0.0, 0.0, 25.242]], "atoms": "Ge 0.00 0.00 0.00; Cu 0.00 -0.02 2.28; Cu 0.00 0.49 -2.34; Cu -1.81 1.49 -0.63; Cu 1.81 1.49 -0.63; Cu -1.79 -1.04 -1.34; Cu 1.80 -1.04 -1.33; Cu -1.80 -1.38 1.14; Cu 1.80 -1.38 1.14; Cu 0.00 -2.57 -0.14; Cu 0.00 2.42 1.15; Cu 0.00 2.93 -1.61; Cu 0.00 -2.05 -2.71; Cu 0.00 -2.56 2.42; Cu -3.59 -0.02 -0.01; Cu 3.59 -0.02 -0.01; Cu -1.80 1.47 2.89; Cu 1.80 1.47 2.89; Cu -1.79 1.95 -3.17; Cu 1.80 1.96 -3.17; Cu -1.79 -1.05 3.59; Cu 1.80 -1.05 3.59; Cu -1.79 -0.53 -3.77; Cu 1.79 -0.53 -3.77; Cu -3.58 -0.03 2.26; Cu 3.58 -0.03 2.26; Cu -1.79 -3.53 -1.60; Cu 1.79 -3.53 -1.60; Cu -3.58 0.48 -2.32; Cu 3.58 0.48 -2.32; Cu -1.79 3.91 -0.15; Cu 1.79 3.91 -0.15; Cu 1.79 -4.05 1.13; Cu -1.79 -4.05 1.13; Cu 0.00 0.48 4.58; Cu 0.00 2.90 3.85; Cu 0.00 0.97 -4.74; Cu -1.79 3.89 2.40; Cu 1.79 3.89 2.40; Cu -3.57 -2.04 -2.70; Cu 3.57 -2.04 -2.70; Cu 0.00 -4.96 -0.63; Cu 0.00 5.07 1.13; Cu 0.00 -2.04 4.95; Cu 0.00 3.42 -4.14; Cu 0.00 -1.52 -5.20; Cu -1.79 -3.02 -4.15; Cu 1.79 -3.02 -4.15; Cu 0.00 -4.49 -3.17; Cu 1.79 -3.54 3.85; Cu -1.78 -3.54 3.86; Cu 0.00 5.41 -1.33; Cu 0.00 -4.97 2.87; Cu -3.58 0.48 4.57; Cu 3.58 0.48 4.57; Cu -3.58 0.97 -4.74; Cu 3.58 0.97 -4.74; Cu -1.79 1.95 5.42; Cu 1.79 1.95 5.42; Cu -1.79 -0.53 6.02; Cu 1.79 -0.53 6.02; Cu -1.79 2.44 -5.65; Cu 1.79 2.44 -5.65; Cu -3.58 -2.05 4.95; Cu 3.58 -2.05 4.95; Cu 0.00 5.40 3.58; Cu -3.58 -1.52 -5.20; Cu 3.58 -1.52 -5.20; Cu -1.79 -0.02 -6.25; Cu 1.79 -0.02 -6.25; Cu 0.00 -4.01 -5.64; Cu 0.00 5.92 -3.77; Cu 0.00 -4.49 5.41; Cu 0.00 0.96 6.99; Cu 0.00 3.42 6.39; Cu -1.79 -3.03 6.39; Cu 1.79 -3.02 6.39; Cu -1.79 -2.51 -6.62; Cu 1.79 -2.51 -6.62; Cu 0.00 1.45 -7.22; Cu 0.00 -1.52 7.44; Cu 0.00 3.93 -6.62; Cu 0.00 -1.00 -7.69; Cu -3.58 0.96 6.99; Cu 3.58 0.96 6.99; Cu -3.58 1.45 -7.22; Cu 3.58 1.45 -7.22; Cu -3.58 -1.52 7.44; Cu 3.58 -1.52 7.44; Cu 0.00 5.91 6.02; Cu -1.79 2.43 7.89; Cu 1.79 2.43 7.89; Cu -3.58 -1.00 -7.69; Cu 3.58 -1.00 -7.69; Cu -1.79 -0.02 8.49; Cu 1.79 -0.02 8.49; Cu -1.79 2.92 -8.06; Cu 1.79 2.92 -8.06; Cu 0.00 -3.53 -8.06; Cu 0.00 -4.01 7.89; Cu 0.00 6.43 -6.24; Cu -1.79 0.49 -8.79; Cu 1.79 0.49 -8.79; Cu -1.79 -2.52 8.86; Cu 1.79 -2.52 8.86; Cu -1.79 -2.00 -9.05; Cu 1.79 -2.00 -9.05; Cu 0.00 1.45 9.46; Cu 0.00 3.93 8.87; Cu 0.00 1.92 -9.76; Cu 0.00 -1.00 9.93; Cu 0.00 4.44 -9.05; Cu -3.58 1.45 9.47; Cu 3.58 1.45 9.47; Cu 0.00 -0.50 -10.23; Cu -3.57 1.92 -9.76; Cu 3.58 1.92 -9.76; Cu -3.57 -1.00 9.93; Cu 3.58 -1.00 9.93; Cu 0.00 -5.95 -8.79; Cu 0.00 6.42 8.49; Cu 0.00 -3.03 -10.37; Cu -3.57 -0.50 -10.23; Cu 3.58 -0.50 -10.23; Cu -1.79 2.92 10.31; Cu 1.79 2.92 10.31; Cu 0.00 -3.53 10.31; Cu -1.79 3.42 -10.37; Cu 1.79 3.42 -10.37; Cu 1.79 0.49 11.03; Cu -1.79 0.49 11.03; Cu -1.79 -2.00 11.29; Cu 1.79 -2.00 11.30; Cu -1.79 0.99 -11.50; Cu 1.79 0.99 -11.50; Cu -1.79 -1.68 -11.50; Cu 1.79 -1.68 -11.50; Cu 0.00 4.44 11.30; Cu 0.00 1.92 12.01; Cu 0.00 4.76 -11.50; Cu 0.00 -0.50 12.47; Cu 0.00 -5.95 11.03; Cu -3.57 1.92 12.01; Cu 3.58 1.92 12.01; Cu 0.00 -5.45 -11.50; Cu 0.00 -3.03 12.61; Cu -3.57 -0.50 12.47; Cu 3.58 -0.50 12.47; Cu -1.79 3.42 12.61; Cu 1.79 3.42 12.61"}, "run_times": ["relaxations with the learned potential PET-MAD, which propose the guest's sites, 3 runs (108 to 150 atoms): 137 to 214 s each on 16 vCPUs (AMD EPYC, Intel Xeon).", "r²SCAN relaxation, 4 runs (108 to 109 atoms): 84 to 166 s each on 8 vCPUs (AMD EPYC).", "r²SCAN single point, with a search for lower electronic states, in the DFT code, 9 runs (108 to 150 atoms): 354 to 1,263 s each on 16 vCPUs (AMD EPYC, AMD EPYC 9755, Intel Xeon).", "r²SCAN single point, with a search for lower electronic states, in the DFT code (108 atoms): 36 s on one H200.", "PBEsol stresses of the perfect crystal, for its lattice, in the DFT code (1 atoms): 4 s on 16 vCPUs (AMD EPYC).", "PBEsol single point, with a search for lower electronic states, in the DFT code, 2 runs (108 atoms): 317 to 319 s each on 8 vCPUs (AMD EPYC).", "RPBE stresses of the perfect crystal, for its lattice, in the DFT code (1 atoms): 5 s on 16 vCPUs (AMD EPYC).", "RPBE single point, with a search for lower electronic states, in the DFT code, 2 runs (108 atoms): 344 to 466 s each on 8 vCPUs (AMD EPYC).", "r²SCAN relaxation, 11 runs (150 to 151 atoms): 170 to 593 s each on 16 vCPUs (AMD EPYC, AMD EPYC 9755, Intel Xeon).", "PBEsol single point, with a search for lower electronic states, in the DFT code (150 atoms): 863 s on 16 vCPUs (Intel Xeon).", "PBEsol single point, with a search for lower electronic states, in the DFT code, 2 runs (150 atoms): 21 to 34 s each on one H200.", "RPBE single point, with a search for lower electronic states, in the DFT code (150 atoms): 831 s on 16 vCPUs (AMD EPYC 9755).", "RPBE single point, with a search for lower electronic states, in the DFT code, 2 runs (150 atoms): 21 to 28 s each on one H200.", "r²SCAN relaxation (150 atoms): 16 s on one H200.", "r²SCAN relaxation (150 atoms): 13 s on one H100.", "r²SCAN single point, with a search for lower electronic states, in the DFT code, 2 runs (150 to 151 atoms): 60 to 65 s each on one H100.", "PBEsol single point, with a search for lower electronic states, in the DFT code, 2 runs (150 to 151 atoms): 29 to 32 s each on one H100.", "RPBE single point, with a search for lower electronic states, in the DFT code, 2 runs (150 to 151 atoms): 29 to 36 s each on one H100."]}